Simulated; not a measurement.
{"formula": "LaP6N12H4", "space_group": "Aem2", "property": "band gap", "method": {"name": "HSE06, without phonons or spin–orbit coupling", "program": "dft", "known_error": "We have no test on such magnets, and in our tests on 44 magnetic insulators of 3d metals HSE06 missed the measured gap by 0.7 eV on average."}, "notes": ["The least direct gap is taken within one spin.", "Coordinates of k are in the reciprocal axes of the conventional cell.", "The remaining notes are on the crystal's structure and ground state.", "r²SCAN can choose the wrong magnetic order, or give one to a crystal that really has none."], "caution": "The crystal's structure or ground state is in some doubt; see the notes after the results.", "values": {"band_gap_eV": 1.06, "gap_type": "between opposite spins", "valence_top_at": "zone-boundary point k = (0.5, 0, 0)", "conduction_bottom_at": "zone-boundary point k = (0, 1, 0)", "least_direct_gap_eV": 1.39, "least_direct_gap_at": "Γ", "sizes_of_the_largest_moments_within_atomic_spheres_μB": {"La": 0.19}}, "structure": {"cell": {"a": 8.642, "b": 23.431, "c": 4.882}, "sites": [["La", "4c", 0.2158, 0.25, 0], ["P", "8d", 0.0885, 0.1447, 0.4269], ["P", "8d", 0.2725, 0.0351, 0.3908], ["P", "8d", 0.4142, 0.1535, 0.4394], ["N", "8d", 0.0613, 0.1582, 0.1065], ["N", "8d", 0.1148, 0.0728, 0.4666], ["N", "8d", 0.2446, 0.1764, 0.5259], ["N", "8d", 0.283, 0.0215, 0.069], ["N", "8d", 0.4093, 0.0817, 0.4698], ["N", "8d", 0.446, 0.1746, 0.1296], ["H", "8d", 0.0138, 0.0528, 0.4177], ["H", "8d", 0.4823, 0.0637, 0.9753]], "relaxed_in": "r²SCAN", "starting_structure": "a guess, made by putting other elements into another crystal's structure, and relaxing or resizing it with learned potentials"}, "ground_state": {"method": "r²SCAN", "program": "dft", "energy_above_hull_meV_per_atom": 48, "band_gap_eV": 0.67, "magnetic_order": "ferromagnetic", "kind_of_order_is_decided_in_this_method": false}, "notes_on_the_results": {"notes": ["The valence top is in the majority spin, and the conduction bottom in the other.", "The remaining notes are on the crystal's structure and ground state.", "The crystal's relaxation began in space group Fmm2 with 23 atoms in the primitive cell, and didn't keep that symmetry.", "The magnetic order is undecided, since the lowest states are too close to rank with confidence.", "The gap depends on the order: in r²SCAN and on the same k-points, another state, with opposed spins and no net moment, has a gap that is 0.07 eV wider."]}, "run_times": {"this_property": ["HSE06 single point with band energies (46 atoms, 36 k-points, bands at 6 k-points, spin-polarised): 2.0 min on 32 vCPUs (AMD EPYC)."]}}